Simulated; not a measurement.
{"formula": "Ba4Ir3TaO12", "space_group": "R-3m", "property": "surface energy and band edges", "of": {"face": "(1 0 -1 1)", "terminations": ["half a plane of O, with BaO at 0.41 Å beneath it as cut", "half a plane of O, with BaO at 0.34 Å beneath it as cut"]}, "method": {"name": "r²SCAN on a slab", "program": "dft"}, "notes": ["The cut leaves half of one plane on each side, and a face that ends in a whole plane can have very different values.", "The cut breaks 25.0 Ba–O (2.77 to 3.05 Å), 5.4 Ir–O (2.03 to 2.05 Å) and 3.6 Ta–O (1.99 Å) bonds per nm², for the two new faces together.", "The slab's two sides differ, so its energy and stress are their means, and any pair of numbers is in the order of the terminations.", "The slab is bare and stoichiometric. A learned potential (PET-OMat) chose its cut.", "The values leave out spin–orbit coupling."], "caution": "Some of these results are doubtful; see the notes after them.", "structure": {"cell": {"a": 5.784, "c": 28.613}, "sites": [["Ba", "6c", 0, 0, 0.2145], ["Ba", "6c", 0, 0, 0.3706], ["Ir", "3a", 0, 0, 0], ["Ir", "6c", 0, 0, 0.0877], ["Ta", "3b", 0, 0, 0.5], ["O", "18h", 0.1598, 0.8402, 0.9563], ["O", "18h", 0.1632, 0.8368, 0.5394]], "relaxed_in": "r²SCAN", "starting_structure": "a guess, made by putting other elements into another crystal's structure, and relaxing or resizing it with learned potentials", "slab": {"atoms": 200, "thickness_A": 24.7, "surface_cell": {"a": 10.11, "b": 11.57, "gamma": 73.4}}}, "values": {"mean_surface_energy_J_per_m2": null, "ionisation_energy_eV": null, "electron_affinity_eV": null}, "ground_state": {"method": "r²SCAN", "program": "dft", "energy_above_hull_meV_per_atom": 0, "magnetic_order": "none"}, "notes_on_the_results": {"notes": ["As cut, the slab has an electric field inside, from a polar cut or from charge that passes between its sides, and it wasn't relaxed. Another termination of this face needn't have one. Such a field tilts a slab's levels, and makes its energy depend on its thickness. So its figures are unreliable, and none is given as a value.", "The remaining notes are on the crystal's structure and ground state.", "In r²SCAN, a gap as narrow as this crystal's is often half the real one, or less."], "on_the_method": {"known_error": "None applies, since it gives no value."}}, "run_times": {"this_property": ["The learned potential PET-OMat, first guess at the structure, which DFT may not use (20 atoms): 11 s on 4 vCPUs (AMD EPYC).", "The learned potential PET-OMat, screening and relaxations of candidate slabs, 4 runs: from 2.6 min (at most 200 atoms, 1 face) to 6.9 min (at most 128 atoms, 13 faces) on 16 vCPUs, summing to 19 min.", "r²SCAN relaxation in a fixed cell, 10 runs (cell with vacuum): from 68 s (60 atoms, 16 k-points, 11 steps) to 8.8 min (100 atoms, 28 k-points, 7 steps) on 16 vCPUs, summing to 29 min.", "r²SCAN single point, 19 runs: from 20 s (60 atoms, 6 k-points, cell with vacuum) to 12 min (100 atoms, 60 k-points, cell with vacuum) on 16 vCPUs, summing to 47 min.", "r²SCAN single point, 3 runs (20 atoms): from 35 s (120 k-points) to 54 s (135 k-points) on 4 vCPUs (Intel Xeon), summing to 2.1 min.", "r²SCAN single point (200 atoms, 30 k-points, cell with vacuum): 8.0 min on 32 vCPUs (Intel Xeon).", "r²SCAN single point with band energies, 2 runs (100 atoms, 15 k-points, bands at 18 k-points, cell with vacuum): 1.8 to 3.1 min each on 16 vCPUs (Intel Xeon).", "r²SCAN single point with band energies (20 atoms, 64 k-points, bands at 1 k-point): 12 s on 4 vCPUs (Intel Xeon).", "HSE06 single point, 5 runs: from 33 s (20 atoms, 64 k-points) to 7.1 min (60 atoms, 8 k-points, cell with vacuum) on 16 vCPUs, summing to 18 min.", "Together these used 36 vCPU-hours.", "These runs were for 5 cuts of its faces together."]}}